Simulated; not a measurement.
{"series": "Selective deposition: MoOCl₄ [tetrachlorooxomolybdenum] on a layer of BuPO₃H₂ [butylphosphonic acid] on each surface", "what_changes": "the surface", "about": "These values are gathered from the members' own records, and the series may have further members that aren't given here. A pair of members is compared in the methods that have both. The methods disagree on it if two put it in opposite orders, each by more than any stated margin, and it's otherwise too close to tell if one is within that margin. Signs are counted likewise. A percentage is null where the mean size is within the margin. Agreement between methods doesn't show that they're right.", "quantities": [{"quantity": "the whole precursor's adsorption energy on the full layer, in eV", "methods_and_checks": ["Plane-wave PAW DFT on slabs in the DFT code. Learned potentials proposed the structures, r²SCAN+rVV10 converged them, and any other method is a single point on those. Energies have no zero-point terms. Each member has the fastest of its searched reactions, by transition-state theory at 250 °C and 10 Pa, so the sort can change along the series. A product can fall back until its by-product leaves, or until a further step uses it up, which is assumed to take a second. An H atom that splits off an arriving molecule on a metal is assumed not to return. The layer is one packing in a small periodic cell, on an ideal slab, and a missing molecule repeats in every cell. A real layer has a range of gaps, and boundaries and dirt, and can spread aside to make room. A co-reactant can also change it, as by hydrolysing a silane's remaining ligands. So these numbers don't say whether a real film grows. No barrier in a layer has been checked against a measurement. Forty cases on layers were searched again, from another seed and with twice the effort. In r²SCAN+rVV10, 76 bound states moved by 0.06 eV on average (5% of the binding), and three were lower by 0.2 to 0.9 eV. 126 reactions' tops moved by 0.15 eV (13% of their mean distance from the gas's level): 12 were lower by 0.2 to 1.3 eV, and 14 higher by 0.2 to 1.0. So the fastest rate at 250 °C moved over a hundredfold on 17 of 75 faces. Both searches share their potentials and their rules for sites, and can miss the same path. These are calculated steps on ideal slabs, and no forecast of whether or where a film grows, even where the methods agree. A rule that we built on such steps called 22 of 50 published cases of selective deposition rightly (44%), where always saying “no selectivity” gets 25."], "members": [{"member": "amorphous Al₂O₃ with 7.2 OH per nm²", "r²SCAN+rVV10": -0.48, "rev-vdW-DF2": -0.44, "optB88-vdW": -0.68, "HSE06-D3(BJ)": -0.58}, {"member": "amorphous SiO₂ with 4.1 OH per nm²", "r²SCAN+rVV10": -0.88, "rev-vdW-DF2": -0.68, "optB88-vdW": -1.02, "HSE06-D3(BJ)": -0.96}, {"member": "bare Mo(110)", "note": "It's held by a transfer of charge, with no bond, and so this depends on its coverage.", "r²SCAN+rVV10": -1.95, "rev-vdW-DF2": -1.63, "optB88-vdW": -1.84}, {"member": "bare W(110)", "note": "It's held by a transfer of charge, with no bond, and so this depends on its coverage.", "r²SCAN+rVV10": -2.44, "rev-vdW-DF2": -1.95, "optB88-vdW": -2.24}]}, {"quantity": "the energy of the fastest reaction's top on the full layer, from the reactants, in eV"}, {"quantity": "the whole precursor's adsorption energy on the layer with one molecule missing, in eV", "methods_and_checks": ["Plane-wave PAW DFT on slabs in the DFT code. Learned potentials proposed the structures, r²SCAN+rVV10 converged them, and any other method is a single point on those. Energies have no zero-point terms. Each member has the fastest of its searched reactions, by transition-state theory at 250 °C and 10 Pa, so the sort can change along the series. A product can fall back until its by-product leaves, or until a further step uses it up, which is assumed to take a second. An H atom that splits off an arriving molecule on a metal is assumed not to return. The layer is one packing in a small periodic cell, on an ideal slab, and a missing molecule repeats in every cell. A real layer has a range of gaps, and boundaries and dirt, and can spread aside to make room. A co-reactant can also change it, as by hydrolysing a silane's remaining ligands. So these numbers don't say whether a real film grows. No barrier in a layer has been checked against a measurement. Forty cases on layers were searched again, from another seed and with twice the effort. In r²SCAN+rVV10, 76 bound states moved by 0.06 eV on average (5% of the binding), and three were lower by 0.2 to 0.9 eV. 126 reactions' tops moved by 0.15 eV (13% of their mean distance from the gas's level): 12 were lower by 0.2 to 1.3 eV, and 14 higher by 0.2 to 1.0. So the fastest rate at 250 °C moved over a hundredfold on 17 of 75 faces. Both searches share their potentials and their rules for sites, and can miss the same path. These are calculated steps on ideal slabs, and no forecast of whether or where a film grows, even where the methods agree. A rule that we built on such steps called 22 of 50 published cases of selective deposition rightly (44%), where always saying “no selectivity” gets 25."], "members": [{"member": "amorphous Al₂O₃ with 7.2 OH per nm²", "r²SCAN+rVV10": -0.63, "rev-vdW-DF2": -0.54, "optB88-vdW": -0.8, "HSE06-D3(BJ)": -0.69}, {"member": "amorphous SiO₂ with 4.1 OH per nm²", "r²SCAN+rVV10": -1.31, "rev-vdW-DF2": -1.22, "optB88-vdW": -1.56, "HSE06-D3(BJ)": -1.48}, {"member": "bare Mo(110)", "note": "It's held by a transfer of charge, with no bond, and so this depends on its coverage.", "r²SCAN+rVV10": -2.65, "rev-vdW-DF2": -2.18, "optB88-vdW": -2.47}, {"member": "bare W(110)", "note": "It's held by a transfer of charge, with no bond, and so this depends on its coverage.", "r²SCAN+rVV10": -2.88, "rev-vdW-DF2": -2.38, "optB88-vdW": -2.74}]}, {"quantity": "the energy of the fastest reaction's top on the layer with one molecule missing, from the reactants, in eV"}]}